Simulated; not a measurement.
{"material": "P-4m2 AlInAs₂(112) [zincblende (110)] on Pmc2₁ InGaN₂(100) [wurtzite (11-20)]", "family": "junctions of semiconductors and insulators", "design": {"substrate": "InGaN2", "film": "AlInAs2", "fit": 1}, "method": "One abrupt interface between two stoichiometric slabs in vacuum, at 0 K, with the film strained to the substrate. Indices are on the axes of each space group's standard setting. Each crystal was relaxed beforehand in r²SCAN+rVV10 in VASP. The learned potential PET-MAD ranked its faces and endings, and with D3 chose the arrangement, and but for magnetic metals and some other magnets set the film's thinning and inner displacements and each slab's far face, which DFT holds as they are. r²SCAN+rVV10 in our DFT code (PAW, 480 eV, dipole correction) relaxed up to 6 Å on each side of the interface, and the same atoms of each slab alone, for up to three pairs of endings. The values are those of the pair with the highest work of separation less the cost of its two cuts, which is the potential's less what the bare slabs gain in DFT. Band edges are those of the unstrained bulk crystals in HSE06, plus any spin–orbit shift from r²SCAN in VASP, lined up by the atoms' potentials in each slab's middle, and followed to the interface along any field there.", "check_against_measurements": {"summary": "The valence offsets were compared with published measurements on 103 pairs, whatever face was measured, and the conduction offsets on 40, many of them derived from measured gaps. They were 0.91 and 0.93 eV off (root mean square). Half of the valence offsets were within 0.38 eV, but 19 missed by over 1 eV, and the worst by 3.9 eV. Sorted afterwards, those with a face that is said to be made neutral by a partly filled plane, or with a warning of a field, did no better than predicting no change, and those with a gap of over 6 eV were about 1.2 eV off. The work and the dipole are unchecked. About a fifth of the library was added after this comparison: most of its magnets, ordered alloys and semimetals, every crystal of over 24 atoms, and those with Pr, Nd or a noble gas.", "properties": {"valence offset": {"bar": "missed, with a mean error in a change of 0.92 eV, against a bar of 0.35 and 1.76 for predicting no change", "least_change_taken_as_resolved": "0.95 eV"}, "conduction offset": {"bar": "missed, with a mean error in a change of 0.70 eV, against a bar of 0.35 and 1.42 for predicting no change", "least_change_taken_as_resolved": "0.95 eV"}}}, "warnings": ["Under this face, InGaN₂'s ordered cell has planes with unlike shares of In and Ga, where a random alloy's are alike. So its bare levels and the values belong to this ordering and ending, and needn't be the alloy's.", "InGaN₂ is a small ordered cell, which stands for a crystal whose mixed atoms are usually disordered. Its gap and band edges may differ from a random one's by a few tenths of an eV.", "AlInAs₂ is a small ordered cell, which stands for a crystal whose mixed atoms are usually disordered. Its gap and band edges may differ from a random one's by a few tenths of an eV.", "Nothing tests how far the two crystals would react in time, or whether this interface could be grown. Other faces, endings or oxygen contents can give very different values."], "substrate": {"formula": "InGaN2", "space_group": "Pmc2_1", "lattice_lengths_A": [3.341, 5.848, 5.45], "face": "(100)", "cells_in_the_ending": 1, "outer_planes_before_relaxing": "In₂N₂, Ga₂N₂ at 1.7 Å", "on_the_relaxed_bare_face": "each element's outermost atom lies at a depth of 0.0 Å for N, 0.1 Å for In and 1.6 Å for Ga", "hse06_gap_eV": 1.59, "r2scan_rvv10_gap_without_spin_orbit_coupling_eV": 0.82, "spin_orbit_coupling_included": true, "bare_ionisation_energy_eV": 5.53, "bare_electron_affinity_eV": 3.94}, "film": {"formula": "AlInAs2", "space_group": "P-4m2", "lattice_lengths_A": [4.14, 4.14, 5.898], "face": "(112)", "cells_in_the_ending": 1, "outer_planes_before_relaxing": "AlInAs₂, AlInAs₂ at 2.2 Å", "on_the_relaxed_bare_face": "each element's outermost atom lies at a depth of 0.0 Å for As, 0.8 Å for In and 0.8 Å for Al", "note": "The lattice lengths are the unstrained crystal's, and the bare levels the strained film's.", "hse06_gap_eV": 1.4, "r2scan_rvv10_gap_without_spin_orbit_coupling_eV": 1.22, "spin_orbit_coupling_included": true, "bare_ionisation_energy_eV": 5.31, "bare_electron_affinity_eV": 3.92}, "fit": "2 cells of AlInAs₂(112) on 3 of InGaN₂(100), with [1-10] along [010], in 95.6 Å² and 256 atoms; the film is strained by −0.1% and −1.6% in the plane and +0.5% along its normal", "values": {"valence_offset_eV": 0.99, "conduction_offset_eV": 0.79, "work_of_separation_J_per_m2": 1.48, "shortest_distance_across_A": 1.87, "interface_dipole_eV": 0.77, "alignment": "staggered (type II), with the lower conduction edge in InGaN₂ and the higher valence edge in AlInAs₂"}, "standard_errors": {}, "definitions": {"valence_offset_eV": "The film's valence edge less the substrate's.", "conduction_offset_eV": "The film's conduction edge less the substrate's.", "work_of_separation_J_per_m2": "The energy to part the interface into two relaxed slabs, with the film still strained.", "shortest_distance_across_A": "The shortest distance between an atom of the substrate and one of the film.", "interface_dipole_eV": "How far joining raises the film's levels against the substrate's, from where a common vacuum level puts them."}, "search": ["the learned potential PET-MAD, with D3's dispersion, relaxed 32 placings of 2 pairs of endings, and has a work of separation of 1.47 J/m² for this one", "InGaN₂ ends, before relaxing and in one cell of its face, in In₂N₂, Ga₂N₂ at 1.7 Å", "AlInAs₂ ends, before relaxing and in one cell of its face, in AlInAs₂, AlInAs₂ at 2.2 Å", "InGaN₂'s indices are on its ordered cell's axes, and its (100) is the (11-20) face of its parent wurtzite", "AlInAs₂'s indices are on its ordered cell's axes, and its (112) is the (110) face of its parent zincblende"], "other_endings": ["in the same DFT with InGaN₂ ending in Ga₂N₂, In₂N₂ at 1.7 Å, which ranks 0.37 J/m² behind: valence offset +0.96 eV, conduction offset +0.76 eV, dipole −0.45 eV and work of separation 1.12 J/m², with a bare ionisation energy of 6.71 eV for InGaN₂ and Al–N nearest across (its joined cell's furthest atom, of Al, moved 0.78 Å; less sure, for a field in a slab)"], "bonding": "shortest distance across 1.87 Å (Al–N, the film's atom first); contacts within 1.17 times their covalent radii and 0.7 Å of both atoms' shortest: Al–N 2.1 per nm² at 1.87–1.90 Å, As–N 2.1 per nm² at 1.96 Å, In–N 2.1 per nm² at 2.15–2.26 Å, As–In 3.1 per nm² at 2.55–2.64 Å, In–In 1.0 per nm² at 2.69 Å", "structure": {"cell_A": [[0.0, 5.848, 0.0], [-16.349, 0.0, 0.0], [0.0, 0.0, 60.48]], "symbols": "Ga Ga N N In In N N Ga Ga N N In In N N Ga Ga N N In In N N Ga Ga N N In In N N Ga Ga N N In In N N Ga Ga N N In In N N Ga Ga N N In In N N Ga Ga N N In In N N Ga Ga N N In In N N Ga Ga N N In In N N Ga Ga N N In In N N Ga Ga N N In In N N Ga Ga N N In In N N Ga Ga N N In In N N Ga Ga N N In In N N Ga Ga N N In In N N Ga Ga N N In In N N Ga Ga N N In In N N Ga Ga N N In In N N Ga Ga N N In In N N Ga Ga N N In In N N As In Al As As In Al As As In Al As As In Al As As In Al As As In Al As As In Al As As In Al As As In Al As As In Al As As In Al As As In Al As As In Al As As In Al As As In Al As As In Al As As In Al As As In Al As As In Al As As In Al As As In Al As As In Al As", "substrate_atoms": 168, "positions_from_the_learned_potential_A": [[-8.08, 3.64, 8.15], [-10.81, 2.21, 8.15], [-6.28, 3.78, 7.82], [-9.01, 2.07, 7.82], [-10.92, 4.88, 9.46], [-8.19, 0.97, 9.46], [-8.75, 4.76, 9.56], [-6.03, 1.09, 9.56], [-8.16, 3.85, 11.24], [-10.89, 2.0, 11.24], [-6.22, 3.78, 11.18], [-8.94, 2.07, 11.19], [-10.9, 4.84, 12.87], [-8.17, 1.01, 12.87], [-8.73, 4.77, 12.87], [-6.0, 1.08, 12.87], [-8.17, 3.86, 14.54], [-10.89, 1.99, 14.54], [-6.22, 3.76, 14.54], [-8.95, 2.09, 14.54], [-10.9, 4.84, 16.21], [-8.17, 1.01, 16.21], [-8.73, 4.77, 16.21], [-6.0, 1.08, 16.21], [-8.17, 3.86, 17.88], [-10.89, 1.99, 17.88], [-6.22, 3.76, 17.88], [-8.95, 2.09, 17.88], [-10.9, 4.84, 19.55], [-8.17, 1.01, 19.55], [-8.73, 4.77, 19.55], [-6.0, 1.08, 19.55], [-8.17, 3.86, 21.22], [-10.89, 1.99, 21.22], [-6.22, 3.76, 21.22], [-8.95, 2.09, 21.22], [-10.9, 4.84, 22.89], [-8.17, 1.01, 22.89], [-8.73, 4.77, 22.89], [-6.0, 1.08, 22.89], [-8.17, 3.86, 24.56], [-10.89, 1.99, 24.56], [-6.22, 3.76, 24.56], [-8.95, 2.09, 24.56], [-10.89, 4.85, 26.21], [-8.18, 0.99, 26.25], [-8.74, 4.74, 26.29], [-6.02, 1.05, 26.14], [-8.18, 3.77, 27.94], [-10.91, 2.02, 27.89], [-6.25, 3.69, 27.89], [-8.98, 1.99, 28.01], [-11.04, 4.96, 29.55], [-7.98, 0.83, 29.57], [-8.89, 4.65, 29.66], [-5.93, 0.84, 29.23], [-2.63, 3.64, 8.15], [-5.36, 2.21, 8.15], [-0.83, 3.78, 7.82], [-3.56, 2.07, 7.82], [-5.47, 4.88, 9.46], [-2.74, 0.97, 9.46], [-3.3, 4.76, 9.56], [-0.58, 1.09, 9.56], [-2.71, 3.85, 11.24], [-5.44, 2.0, 11.24], [-0.77, 3.78, 11.18], [-3.49, 2.07, 11.19], [-5.45, 4.84, 12.87], [-2.72, 1.01, 12.87], [-3.28, 4.77, 12.87], [-0.55, 1.08, 12.87], [-2.72, 3.86, 14.54], [-5.44, 1.99, 14.54], [-0.77, 3.76, 14.54], [-3.5, 2.09, 14.54], [-5.45, 4.84, 16.21], [-2.72, 1.01, 16.21], [-3.28, 4.77, 16.21], [-0.55, 1.08, 16.21], [-2.72, 3.86, 17.88], [-5.44, 1.99, 17.88], [-0.77, 3.76, 17.88], [-3.5, 2.09, 17.88], [-5.45, 4.84, 19.55], [-2.72, 1.01, 19.55], [-3.28, 4.77, 19.55], [-0.55, 1.08, 19.55], [-2.72, 3.86, 21.22], [-5.44, 1.99, 21.22], [-0.77, 3.76, 21.22], [-3.5, 2.09, 21.22], [-5.45, 4.84, 22.89], [-2.72, 1.01, 22.89], [-3.28, 4.77, 22.89], [-0.55, 1.08, 22.89], [-2.72, 3.86, 24.56], [-5.44, 1.99, 24.56], [-0.77, 3.76, 24.56], [-3.5, 2.09, 24.56], [-5.48, 4.83, 26.26], [-2.73, 1.0, 26.22], [-3.28, 4.76, 26.25], [-0.56, 1.07, 26.22], [-2.68, 3.85, 27.87], [-5.44, 1.93, 27.8], [-0.74, 3.76, 27.9], [-3.47, 2.09, 27.89], [-5.38, 4.74, 29.61], [-2.85, 1.03, 29.61], [-3.07, 4.73, 29.61], [-0.53, 1.08, 29.55], [-13.53, 3.64, 8.15], [-16.26, 2.21, 8.15], [-11.73, 3.78, 7.82], [-14.46, 2.07, 7.82], [-0.02, 4.88, 9.46], [-13.64, 0.97, 9.46], [-14.2, 4.76, 9.56], [-11.48, 1.09, 9.56], [-13.61, 3.85, 11.24], [-16.34, 2.0, 11.24], [-11.67, 3.78, 11.18], [-14.39, 2.07, 11.19], [-16.35, 4.84, 12.87], [-13.62, 1.01, 12.87], [-14.18, 4.77, 12.87], [-11.45, 1.08, 12.87], [-13.62, 3.86, 14.54], [-16.34, 1.99, 14.54], [-11.67, 3.76, 14.54], [-14.4, 2.09, 14.54], [-16.35, 4.84, 16.21], [-13.62, 1.01, 16.21], [-14.18, 4.77, 16.21], [-11.45, 1.08, 16.21], [-13.62, 3.86, 17.88], [-16.34, 1.99, 17.88], [-11.67, 3.76, 17.88], [-14.4, 2.09, 17.88], [-16.35, 4.84, 19.55], [-13.62, 1.01, 19.55], [-14.18, 4.77, 19.55], [-11.45, 1.08, 19.55], [-13.62, 3.86, 21.22], [-16.34, 1.99, 21.22], [-11.67, 3.76, 21.22], [-14.4, 2.09, 21.22], [-16.35, 4.84, 22.89], [-13.62, 1.01, 22.89], [-14.18, 4.77, 22.89], [-11.45, 1.08, 22.89], [-13.62, 3.86, 24.56], [-16.34, 1.99, 24.56], [-11.67, 3.76, 24.56], [-14.4, 2.09, 24.56], [-16.34, 4.84, 26.21], [-13.62, 1.02, 26.23], [-14.18, 4.79, 26.21], [-11.46, 1.09, 26.26], [-13.66, 3.88, 27.85], [-0.0, 1.99, 27.83], [-11.71, 3.79, 27.92], [-14.41, 2.1, 27.91], [-0.07, 4.73, 29.68], [-13.87, 1.05, 29.68], [-14.24, 4.81, 29.5], [-11.64, 1.19, 29.59], [-12.15, 1.93, 52.66], [-9.97, 3.08, 51.87], [-5.95, 3.05, 51.84], [-7.86, 1.72, 52.47], [-6.0, 4.93, 50.31], [-12.05, 0.6, 50.37], [-7.95, 0.57, 50.3], [-9.91, 4.96, 50.1], [-8.02, 2.0, 48.26], [-5.88, 3.48, 48.13], [-9.99, 3.47, 48.12], [-11.93, 1.97, 48.09], [-10.05, 4.94, 46.16], [-7.92, 0.58, 46.07], [-12.01, 0.56, 46.06], [-5.79, 4.93, 45.97], [-12.08, 2.02, 44.07], [-9.95, 3.5, 43.98], [-5.87, 3.49, 43.97], [-7.82, 2.01, 43.88], [-5.94, 4.94, 41.98], [-11.98, 0.58, 41.89], [-7.9, 0.56, 41.88], [-9.85, 4.93, 41.79], [-7.97, 2.02, 39.89], [-5.83, 3.5, 39.8], [-9.93, 3.49, 39.79], [-11.88, 2.01, 39.7], [-9.99, 4.94, 37.8], [-7.86, 0.58, 37.71], [-11.95, 0.56, 37.71], [-13.91, 4.93, 37.62], [-12.06, 2.01, 35.65], [-9.96, 3.52, 35.6], [-5.82, 3.46, 35.71], [-7.81, 2.05, 35.62], [-5.9, 4.85, 33.74], [-11.9, 0.73, 33.37], [-7.86, 0.43, 33.83], [-9.85, 4.95, 33.36], [-7.9, 1.85, 31.92], [-13.74, 3.64, 31.27], [-9.12, 3.76, 31.29], [-11.36, 2.32, 31.12], [-3.98, 1.93, 52.66], [-1.8, 3.08, 51.87], [-14.12, 3.05, 51.84], [-16.03, 1.72, 52.47], [-14.17, 4.93, 50.31], [-3.87, 0.6, 50.37], [-16.12, 0.57, 50.3], [-1.74, 4.96, 50.1], [-16.2, 2.0, 48.26], [-14.05, 3.48, 48.13], [-1.81, 3.47, 48.12], [-3.76, 1.97, 48.09], [-1.88, 4.94, 46.16], [-16.1, 0.58, 46.07], [-3.84, 0.56, 46.06], [-13.97, 4.93, 45.97], [-3.91, 2.02, 44.07], [-1.77, 3.5, 43.98], [-14.04, 3.49, 43.97], [-16.0, 2.01, 43.88], [-14.11, 4.94, 41.98], [-3.8, 0.58, 41.89], [-16.07, 0.56, 41.88], [-1.68, 4.93, 41.79], [-16.14, 2.02, 39.89], [-14.01, 3.5, 39.8], [-1.75, 3.49, 39.79], [-3.71, 2.01, 39.7], [-1.82, 4.94, 37.8], [-16.03, 0.58, 37.71], [-3.78, 0.56, 37.71], [-5.73, 4.93, 37.62], [-3.82, 2.08, 35.83], [-1.66, 3.5, 35.59], [-13.99, 3.54, 35.55], [-15.9, 2.0, 35.41], [-14.06, 5.01, 33.45], [-3.76, 0.44, 33.87], [-16.07, 0.63, 33.34], [-1.6, 4.96, 33.38], [-16.19, 1.99, 31.09], [-5.73, 3.16, 31.7], [-2.31, 4.04, 31.19], [-3.42, 2.06, 31.87]], "relaxed_positions_A": [[-8.08, 3.64, 8.15], [-10.81, 2.21, 8.15], [-6.28, 3.78, 7.82], [-9.01, 2.07, 7.82], [-10.92, 4.88, 9.46], [-8.19, 0.97, 9.46], [-8.75, 4.76, 9.56], [-6.03, 1.09, 9.56], [-8.16, 3.85, 11.24], [-10.89, 2.0, 11.24], [-6.22, 3.78, 11.18], [-8.94, 2.07, 11.19], [-10.9, 4.84, 12.87], [-8.17, 1.01, 12.87], [-8.73, 4.77, 12.87], [-6.0, 1.08, 12.87], [-8.17, 3.86, 14.54], [-10.89, 1.99, 14.54], [-6.22, 3.76, 14.54], [-8.95, 2.09, 14.54], [-10.9, 4.84, 16.21], [-8.17, 1.01, 16.21], [-8.73, 4.77, 16.21], [-6.0, 1.08, 16.21], [-8.17, 3.86, 17.88], [-10.89, 1.99, 17.88], [-6.22, 3.76, 17.88], [-8.95, 2.09, 17.88], [-10.9, 4.84, 19.55], [-8.17, 1.01, 19.55], [-8.73, 4.77, 19.55], [-6.0, 1.08, 19.55], [-8.17, 3.86, 21.22], [-10.89, 1.99, 21.22], [-6.22, 3.76, 21.22], [-8.95, 2.09, 21.22], [-10.9, 4.84, 22.89], [-8.17, 1.01, 22.89], [-8.73, 4.77, 22.89], [-6.0, 1.08, 22.89], [-8.17, 3.86, 24.56], [-10.89, 1.99, 24.56], [-6.22, 3.76, 24.56], [-8.95, 2.09, 24.56], [-10.88, 4.84, 26.22], [-8.17, 1.0, 26.26], [-8.74, 4.74, 26.28], [-6.01, 1.07, 26.17], [-8.18, 3.78, 27.94], [-10.92, 2.01, 27.89], [-6.25, 3.75, 27.89], [-8.99, 2.0, 28.0], [-11.08, 4.92, 29.55], [-8.13, 0.84, 29.63], [-8.92, 4.64, 29.65], [-6.01, 0.98, 29.35], [-2.63, 3.64, 8.15], [-5.36, 2.21, 8.15], [-0.83, 3.78, 7.82], [-3.56, 2.07, 7.82], [-5.47, 4.88, 9.46], [-2.74, 0.97, 9.46], [-3.3, 4.76, 9.56], [-0.58, 1.09, 9.56], [-2.71, 3.85, 11.24], [-5.44, 2.0, 11.24], [-0.77, 3.78, 11.18], [-3.49, 2.07, 11.19], [-5.45, 4.84, 12.87], [-2.72, 1.01, 12.87], [-3.28, 4.77, 12.87], [-0.55, 1.08, 12.87], [-2.72, 3.86, 14.54], [-5.44, 1.99, 14.54], [-0.77, 3.76, 14.54], [-3.5, 2.09, 14.54], [-5.45, 4.84, 16.21], [-2.72, 1.01, 16.21], [-3.28, 4.77, 16.21], [-0.55, 1.08, 16.21], [-2.72, 3.86, 17.88], [-5.44, 1.99, 17.88], [-0.77, 3.76, 17.88], [-3.5, 2.09, 17.88], [-5.45, 4.84, 19.55], [-2.72, 1.01, 19.55], [-3.28, 4.77, 19.55], [-0.55, 1.08, 19.55], [-2.72, 3.86, 21.22], [-5.44, 1.99, 21.22], [-0.77, 3.76, 21.22], [-3.5, 2.09, 21.22], [-5.45, 4.84, 22.89], [-2.72, 1.01, 22.89], [-3.28, 4.77, 22.89], [-0.55, 1.08, 22.89], [-2.72, 3.86, 24.56], [-5.44, 1.99, 24.56], [-0.77, 3.76, 24.56], [-3.5, 2.09, 24.56], [-5.46, 4.83, 26.26], [-2.73, 1.02, 26.25], [-3.28, 4.78, 26.23], [-0.56, 1.08, 26.22], [-2.69, 3.89, 27.89], [-5.44, 1.98, 27.83], [-0.75, 3.77, 27.88], [-3.47, 2.12, 27.93], [-5.41, 4.82, 29.7], [-2.66, 1.09, 29.63], [-3.18, 4.84, 29.55], [-0.43, 1.11, 29.54], [-13.53, 3.64, 8.15], [-16.26, 2.21, 8.15], [-11.73, 3.78, 7.82], [-14.46, 2.07, 7.82], [-0.02, 4.88, 9.46], [-13.64, 0.97, 9.46], [-14.2, 4.76, 9.56], [-11.48, 1.09, 9.56], [-13.61, 3.85, 11.24], [-16.34, 2.0, 11.24], [-11.67, 3.78, 11.18], [-14.39, 2.07, 11.19], [-16.35, 4.84, 12.87], [-13.62, 1.01, 12.87], [-14.18, 4.77, 12.87], [-11.45, 1.08, 12.87], [-13.62, 3.86, 14.54], [-16.34, 1.99, 14.54], [-11.67, 3.76, 14.54], [-14.4, 2.09, 14.54], [-16.35, 4.84, 16.21], [-13.62, 1.01, 16.21], [-14.18, 4.77, 16.21], [-11.45, 1.08, 16.21], [-13.62, 3.86, 17.88], [-16.34, 1.99, 17.88], [-11.67, 3.76, 17.88], [-14.4, 2.09, 17.88], [-16.35, 4.84, 19.55], [-13.62, 1.01, 19.55], [-14.18, 4.77, 19.55], [-11.45, 1.08, 19.55], [-13.62, 3.86, 21.22], [-16.34, 1.99, 21.22], [-11.67, 3.76, 21.22], [-14.4, 2.09, 21.22], [-16.35, 4.84, 22.89], [-13.62, 1.01, 22.89], [-14.18, 4.77, 22.89], [-11.45, 1.08, 22.89], [-13.62, 3.86, 24.56], [-16.34, 1.99, 24.56], [-11.67, 3.76, 24.56], [-14.4, 2.09, 24.56], [-16.36, 4.85, 26.24], [-13.63, 0.98, 26.21], [-14.18, 4.76, 26.2], [-11.46, 1.08, 26.25], [-13.66, 3.82, 27.83], [0.02, 2.02, 27.84], [-11.71, 3.78, 27.9], [-14.38, 2.04, 27.88], [-0.1, 4.69, 29.76], [-13.86, 0.92, 29.62], [-14.23, 4.69, 29.46], [-11.65, 1.16, 29.6], [-12.14, 1.95, 52.64], [-9.96, 3.1, 51.85], [-5.93, 3.07, 51.82], [-7.85, 1.74, 52.45], [-5.99, 4.95, 50.29], [-12.04, 0.62, 50.35], [-7.94, 0.59, 50.28], [-9.9, 4.98, 50.08], [-8.01, 2.02, 48.24], [-5.87, 3.5, 48.11], [-9.98, 3.49, 48.1], [-11.92, 1.99, 48.07], [-10.04, 4.96, 46.14], [-7.91, 0.6, 46.05], [-12.0, 0.59, 46.04], [-5.78, 4.95, 45.95], [-12.07, 2.04, 44.05], [-9.94, 3.53, 43.96], [-5.86, 3.51, 43.95], [-7.81, 2.03, 43.86], [-5.93, 4.96, 41.96], [-11.97, 0.6, 41.87], [-7.89, 0.59, 41.86], [-9.84, 4.95, 41.77], [-7.96, 2.04, 39.87], [-5.82, 3.53, 39.78], [-9.92, 3.51, 39.78], [-11.87, 2.03, 39.69], [-9.98, 4.96, 37.78], [-7.85, 0.6, 37.69], [-11.94, 0.59, 37.69], [-13.9, 4.95, 37.6], [-12.05, 2.03, 35.65], [-9.93, 3.52, 35.58], [-5.82, 3.58, 35.58], [-7.77, 2.09, 35.6], [-5.92, 4.75, 33.46], [-11.88, 0.73, 33.39], [-7.77, 0.4, 33.85], [-9.83, 4.97, 33.37], [-7.94, 1.89, 31.97], [-13.88, 3.64, 31.3], [-9.09, 3.81, 31.31], [-11.44, 2.36, 31.14], [-3.97, 1.95, 52.64], [-1.79, 3.1, 51.85], [-14.11, 3.07, 51.82], [-16.02, 1.74, 52.45], [-14.16, 4.95, 50.29], [-3.86, 0.62, 50.35], [-16.11, 0.59, 50.28], [-1.73, 4.98, 50.08], [-16.19, 2.02, 48.24], [-14.04, 3.5, 48.11], [-1.8, 3.49, 48.1], [-3.75, 1.99, 48.07], [-1.87, 4.96, 46.14], [-16.08, 0.6, 46.05], [-3.83, 0.59, 46.04], [-13.96, 4.95, 45.95], [-3.9, 2.04, 44.05], [-1.76, 3.53, 43.96], [-14.03, 3.51, 43.95], [-15.99, 2.03, 43.86], [-14.1, 4.96, 41.96], [-3.79, 0.6, 41.87], [-16.06, 0.59, 41.86], [-1.67, 4.95, 41.77], [-16.13, 2.04, 39.87], [-14.0, 3.53, 39.78], [-1.74, 3.51, 39.78], [-3.7, 2.03, 39.69], [-1.81, 4.96, 37.78], [-16.02, 0.6, 37.69], [-3.77, 0.59, 37.69], [-5.72, 4.95, 37.6], [-3.88, 2.12, 35.82], [-1.7, 3.51, 35.56], [-13.99, 3.53, 35.56], [-15.91, 2.02, 35.41], [-14.04, 5.01, 33.51], [-3.89, 0.46, 33.86], [-16.09, 0.55, 33.37], [-1.7, 5.0, 33.42], [-15.86, 1.74, 31.14], [-5.63, 2.48, 31.0], [-2.31, 4.19, 31.1], [-3.23, 2.11, 31.9]], "largest_force_eV_per_A": 0.167}, "run_times": ["structure search with the learned potential PET-MAD and D3 (256 atoms): 569 s on 16 vCPUs (AMD EPYC).", "r²SCAN+rVV10 potentials and edges of a bulk crystal in our DFT code, 2 runs (4 to 8 atoms): 4 s each on 16 vCPUs (AMD EPYC).", "HSE06 band edges of a bulk crystal in our DFT code, 2 runs (4 to 8 atoms): 7 to 22 s each on 16 vCPUs (AMD EPYC).", "r²SCAN+rVV10 relaxation of a slab in our DFT code, 2 runs (256 atoms): 1,460 to 2,087 s each on 60 vCPUs (AMD EPYC, Intel Xeon).", "r²SCAN+rVV10 single point of a slab in our DFT code, 2 runs (256 atoms): 423 to 516 s each on 60 vCPUs (Intel Xeon).", "r²SCAN+rVV10 relaxation of a slab in our DFT code, 3 runs (88 to 168 atoms): 122 to 363 s each on 16 vCPUs (AMD EPYC).", "r²SCAN+rVV10 single point of a slab in our DFT code, 3 runs (88 to 168 atoms): 72 to 139 s each on 16 vCPUs (AMD EPYC)."]}